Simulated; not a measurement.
{"reaction": "ZrF4 + TiCl4 → ZrClF3 + TiCl3F", "what": "Exchange of ligands in the gas: F on Zr changes places with Cl on the Ti of TiCl4.", "about": "One reaction of two uncharged molecules in the gas. The first is a precursor for atomic layer or chemical vapour deposition, a fragment of one or the product of its earlier exchanges, and the other a co-reactant, etchant, by-product or radical that it may meet. Such reactions run where doses overlap, and are only analogues of those on a surface. The reaction was listed by rule, so the same pair may react faster in another way, and its molecules may never have been made. Each is taken as a monomer, though some, such as BH3 and many of Al's, dimerise. Formulas show which atoms are joined, and no multiple bonds.", "method": {"program": "PySCF 2.15.1, in Gaussian basis sets with density fitting. Elements beyond Kr have scalar-relativistic core potentials, and lighter ones no relativity.", "search": "The learned potential OrbMol-v2 searched each molecule's shapes, conformers and spins. It sought the path from random guesses with the bonds half made, and by drawing the free molecules together, and followed each saddle down on both sides. Isomers of one complex are taken to interconvert freely.", "structures": "The lowest few forms of each molecule and the lowest path's saddles were relaxed in ωB97X-D3(BJ), in def2-TZVP with def2-SVP on C and H. So were that path's intermediates, and the reactants' complex and the deepest one where the potential binds them by over 34 kJ/mol, in one whole spin. That functional also gave the harmonic vibrations (by finite differences), the dipoles, the Mayer bond orders and the Hirshfeld charges, whose free atoms are spherical, spin-restricted Hartree–Fock ones.", "energies": "Single points on those structures in def2-TZVPD, with no counterpoise correction. ωB97M-V is the main method, and each molecule has the spin that is lowest in it. Open shells are unrestricted, and so is a singlet saddle, pair's complex or molecule with a partly filled d shell, where ωB97X-D3(BJ) finds that lower. Those states were tested for stability only in that functional, from which the others start. The d⁰ molecules of Cr, Ru and Os were tested too, unless a doubt says otherwise, but are taken as open shells only where all four functionals prefer that by 8 kJ/mol or more, since exact exchange favours it. Other singlet molecules are restricted and untested. r²SCAN has no exact exchange, and usually puts barriers too low. Spin–orbit coupling is left out, but for the levels of free O, OH and halogen atoms, which are from separate first-order PBE0 runs in our DFT code.", "CCSD(T)": "On restricted Hartree–Fock orbitals with a frozen core, in def2-TZVPP, plus MP2's change on going to def2-QZVPP. It isn't extrapolated to a complete basis. Transition metals' outer s and p shells, and the d shells of Ga to Br and In to I, are correlated in these valence bases with no counterpoise correction, which overbinds their saddles and complexes (by up to 26 kJ/mol, or 39%, in a few tests in MP2).", "thermal_terms": "Ideal gases at 1 bar, of rigid rotors with unscaled harmonic vibrations, each in one conformer. The entropy of modes under about 100 cm⁻¹ is damped by Grimme's formula. All the methods share these terms.", "rates": "Transition-state theory from the free reactants over each saddle, with Eckart's tunnelling. That is in series with their meeting, as hard spheres 5 Å across, and with the products' parting, by detailed balance with such a meeting (or for a single product, with its falling apart at kT/h). They're forward rates, in the limit of high pressure, with any complex in a steady state. An error of 10 kJ/mol changes one eightfold at 300 °C. The shared entropies' error can be tenfold too, and isn't in the spread."}, "known_errors": ["Against measurements on small molecules, ωB97M-V missed three of our five marks. Its reaction enthalpies are off by 7 kJ/mol on average (8%) in 27 cases with no transition metal, which passed, and by 20 (24%) in 14 with one, which missed. Its 16 rates of abstraction are off threefold on average, which passed. Its 12 other rates are off twentyfold, and their changes between like cases by 106%, which missed. The worst are its only two of transition metals: Ti(NMe2)4 with NH3 is ten million times too slow, for no known reason, and Fe(CO)4 with H2, which changes spin, 20,000 times too fast. Its 20 activation energies are off by 7 kJ/mol (42%), which missed. In that order CCSD(T), which lacks that Ti case, is off by 6%, 16%, elevenfold, eightfold and 21%. Four more cases have no calculated rate. Nearly all the rates are of silanes and germanes, and none is of Mo, W, Ru, Rh or Ir, nor of an exchange between centres, a silylation, an addition to an oxo or a transfer of O.", "In 47 random cases with a rate, most of them small, a separate search from other random starts gave one over ten times higher in 1 (2%), by 300,000 times, and over ten times lower in 2.", "DFT refines only the potential's lowest saddle for a stage, unless that fails. "], "molecules": {"ZrF4": {"spin": "singlet", "reacting_bonds": ["Zr–F 1.90 Å, order 0.92"], "charges_e": ["Zr +1.06"], "dipole_D": 0.01, "symmetry_number": 12}, "TiCl4": {"spin": "singlet", "reacting_bonds": ["Ti–Cl 2.16 Å, order 1.20"], "dipole_D": 0.0, "symmetry_number": 12}, "ZrClF3": {"spin": "singlet", "reacting_bonds": ["Zr–Cl 2.34 Å, order 1.04"], "charges_e": ["Zr +0.96"], "dipole_D": 0.17, "symmetry_number": 3}, "TiCl3F": {"spin": "singlet", "reacting_bonds": ["Ti–F 1.73 Å, order 1.03"], "dipole_D": 0.19, "symmetry_number": 3}}, "reaction_enthalpy_at_298_K_kJ_mol": {"ωB97M-V": -3.6, "PW6B95-D3(BJ)": 0.6, "PBE0-D3(BJ)": -1.0, "r²SCAN-D4": -2.8, "CCSD(T)": 5.8, "range": "9.4 kJ/mol, of values near zero", "signs": "differ"}, "of_which_zero_point_kJ_mol": 0.5, "reaction_entropy_at_298_K_J_mol_K": 23.8, "ωB97M-V_reaction_free_energy_at_1_bar_kJ_mol": {"100 °C": -12.5, "200 °C": -14.9, "300 °C": -17.3, "400 °C": -19.7}, "paths": [{"whole_spin": "singlet", "tries": 64, "path": "The lowest found. A lower one may exist.", "stages": [{"no_barrier": "On the potential the free reactants can fall together into an intermediate with both the old and the new bonds with no barrier. ωB97X-D3(BJ) single points at 19 places on that approach, from +0 to -63 kJ/mol over those molecules in their lowest spins, show none over 4 kJ/mol, though one between two of them wouldn't show, and that functional and basis tend to bind more than ωB97M-V does."}, {"no_barrier": "On the potential the free products can fall together into an intermediate with both the old and the new bonds with no barrier. ωB97X-D3(BJ) single points at 18 places on that approach, from +0 to -58 kJ/mol over those molecules in their lowest spins, show none over 4 kJ/mol, though one between two of them wouldn't show, and that functional and basis tend to bind more than ωB97M-V does."}], "lowest_complexes_found": [{"what": "an intermediate with both the old and the new bonds", "enthalpy_over_the_free_reactants_at_298_K_kJ_mol": {"ωB97M-V": -41.4, "PW6B95-D3(BJ)": -39.5, "PBE0-D3(BJ)": -34.8, "r²SCAN-D4": -39.5, "range": "6.6 kJ/mol, 17% of their mean size", "signs": "agree"}, "entropy_at_298_K_J_mol_K": -144.9, "parting": ["Zr–F 2.22 Å, order 0.26", "Ti–Cl 2.63 Å, order 0.45"], "forming": ["Zr–Cl 2.47 Å, order 0.64", "Ti–F 1.88 Å, order 0.54"], "charge_on_the_first_reactants_atoms_e": -0.06}, {"what": "the products' complex", "enthalpy_over_the_free_reactants_at_298_K_kJ_mol": {"ωB97M-V": -53.7, "PW6B95-D3(BJ)": -50.9, "PBE0-D3(BJ)": -43.7, "r²SCAN-D4": -53.2, "range": "10.0 kJ/mol, 20% of their mean size", "signs": "agree"}, "entropy_at_298_K_J_mol_K": -142.7, "parting": ["Zr–F 2.22 Å, order 0.27", "Ti–Cl 4.52 Å, order 0.00"], "forming": ["Zr–Cl 2.33 Å, order 1.09", "Ti–F 1.89 Å, order 0.56"], "other_bonds_between_the_two": ["F–Ti 2.13 Å, order 0.31"], "charge_on_the_first_reactants_atoms_e": -0.02}]}], "rates": {"no_saddle": "The methods enter only by the reaction's free energy, so their agreement says nothing of the rate's error.", "°C": [100, 200, 300, 400], "log10_rate_constant_cm3_per_molecule_and_s": {"ωB97M-V": [-9.6, -9.6, -9.5, -9.5], "PW6B95-D3(BJ)": [-9.7, -9.6, -9.6, -9.5], "PBE0-D3(BJ)": [-9.6, -9.6, -9.6, -9.5], "r²SCAN-D4": [-9.6, -9.6, -9.6, -9.5], "CCSD(T)": [-9.8, -9.7, -9.6, -9.6], "range": [0.2, 0.1, 0.1, 0.1]}, "ωB97M-V_log10_chance_per_collision": [0.0, 0.0, 0.0, 0.0], "ωB97M-V_limited_at_300_°C_by": "the reactants' meeting, so this is only a ceiling, and the need to line up can make the real rate far lower"}, "run_times": ["search over shapes, conformers and spins, with the learned potential OrbMol-v2, 4 runs (5 atoms): 16 to 18 s each on 4 vCPUs (AMD EPYC, Intel Xeon).", "ωB97X-D3(BJ) relaxations and vibrations, and single points in four functionals, in PySCF, 4 runs (5 atoms): 78 to 186 s each on 8 vCPUs (AMD EPYC).", "search for a reaction's path, with the learned potential OrbMol-v2 (10 atoms): 129 s on 16 vCPUs (Intel Xeon).", "ωB97X-D3(BJ) single points along a path, in PySCF, 2 runs (10 atoms): 447 to 448 s each on 16 vCPUs (AMD EPYC).", "ωB97X-D3(BJ) relaxation of a complex, its vibrations, and single points in four functionals, in PySCF, 3 runs (10 atoms): 1,189 to 1,479 s each on 16 vCPUs (AMD EPYC).", "CCSD(T) in a triple-zeta basis, and MP2 in that and a quadruple-zeta one, in PySCF, 4 runs (5 atoms): 151 to 423 s each on 8 vCPUs (AMD EPYC, Intel Xeon)."]}